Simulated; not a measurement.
{"material": "Fm-3m YSb(100) on P4/nmm PrOI(001)", "family": "metals on semiconductors and insulators", "design": {"substrate": "PrOI", "film": "YSb", "fit": 1}, "method": "One abrupt interface between two stoichiometric slabs in vacuum, at 0 K, with the film strained to the substrate. Indices are on the axes of each space group's standard setting. Each crystal was relaxed beforehand in r²SCAN+rVV10 in VASP. The learned potential PET-MAD ranked its faces and endings, and with D3 chose the arrangement, and but for magnetic metals and some other magnets set the film's thinning and inner displacements and each slab's far face, which DFT holds as they are. r²SCAN+rVV10 in our DFT code (PAW, 480 eV, dipole correction) relaxed up to 6 Å on each side of the interface, and the same atoms of each slab alone, for up to three pairs of endings. The values are those of the pair with the highest work of separation less the cost of its two cuts, which is the potential's less what the bare slabs gain in DFT. Band edges are those of the unstrained bulk crystals in HSE06, plus any spin–orbit shift from r²SCAN in VASP, lined up by the atoms' potentials in each slab's middle, and followed to the interface along any field there.", "check_against_measurements": {"summary": "The barriers were compared with published measurements on 249 pairs, whatever face was measured and with a pair's two barriers related by its measured gap, and were 0.45 eV off for electrons and 0.53 for holes (root mean square), with the largest misses on wide gaps. Their differences between two substrates under one metal beat predicting none, though for electrons only narrowly without the gaps of over 5 eV, but those between two metals on one substrate didn't: they were 0.44 eV off against 0.38, though 70% of those measured at 0.2 eV or more had the right sign. The works were compared with those of 62 pairs, mostly from liquid drops on ceramics or glass and then raised by 28% (the median by which the solid metals' calculated surface energies exceed their liquids' measured surface tensions), and were 0.76 J/m² too high on average, most of all on nitrides, SiC and diamond, and their differences were worse than predicting none (1.04 against 0.54 J/m²). The dipole is unchecked. Where two metals' barriers were calculated to differ by 0.65 eV or more, the measured difference was typically a third of that, so a ranking of metals is the calculation's, and may not hold in real contacts. The 25 electron barriers that were calculated at 0.6 eV or less, with 1.5 eV or more for holes, were 0.5 eV too low on average. About a fifth of the library was added after this comparison: most of its magnets, ordered alloys and semimetals, every crystal of over 24 atoms, and those with Pr, Nd or a noble gas. Eleven electron barriers with those metals, seven of them Cr's, were then 0.77 eV off, or 0.43 without Cr on BN, which was 2.2 eV too low. Three more were stopped unfinished.", "properties": {"electron barrier": {"bar": "missed, with an error in a change of substrate of 0.63 eV, against a bar of 0.40 and 1.31 for predicting no change", "least_change_taken_as_resolved": "0.65 eV"}, "hole barrier": {"bar": "missed, with an error in a change of substrate of 0.80 eV, against a bar of 0.40 and 1.71 for predicting no change", "least_change_taken_as_resolved": "0.8 eV"}}, "failed": {"a barrier's change between two metals on one substrate": "an error of 0.44 eV, against a bar of 0.40 and 0.38 for predicting no change", "work of separation": "an error in a change of 1.04 J/m², against a bar of 0.45 and 0.54 for predicting no change"}}, "known_limit": "Against measurements of liquid metals on crystals with a gap, this method's works of separation did worse than predicting no change. They are those of ideal, clean faces, and can be many times the measured ones, above all on diamond, SiC and nitrides.", "warnings": ["The 4f electrons of Pr are held in the core, as for a trivalent atom, by pslibrary's PAW files with an added f projector that was set by agreement with VASP.", "In real PrOI, 4f levels can lie inside this gap, which may then be narrower by over 1 eV, with a higher valence edge, and neither code has them.", "Nothing tests how far the two crystals would react in time, or whether this interface could be grown. Other faces, endings or oxygen contents can give very different values."], "caution": "Some of these results are doubtful; see the notes after them.", "substrate": {"formula": "PrOI", "space_group": "P4/nmm", "lattice_lengths_A": [4.105, 4.105, 9.232], "face": "(001)", "cells_in_the_ending": 1, "outer_planes_before_relaxing": "I, Pr at 1.9 Å", "on_the_relaxed_bare_face": "each element's outermost atom lies at a depth of 0.0 Å for I, 1.9 Å for Pr and 3.1 Å for O", "hse06_gap_eV": 4.32, "r2scan_rvv10_gap_without_spin_orbit_coupling_eV": 4.03, "spin_orbit_coupling_included": true, "bare_ionisation_energy_eV": 6.76, "bare_electron_affinity_eV": 2.43}, "film": {"formula": "YSb", "space_group": "Fm-3m", "lattice_lengths_A": [6.192, 6.192, 6.192], "face": "(100)", "cells_in_the_ending": 1, "outer_planes_before_relaxing": "YSb, YSb at 3.1 Å", "on_the_relaxed_bare_face": "each element's outermost atom lies at a depth of 0.0 Å for Sb and 0.2 Å for Y", "note": "The lattice lengths are the unstrained crystal's, and the bare levels the strained film's.", "bare_work_function_eV": 4.07}, "fit": "8 cells of YSb(100) on 9 of PrOI(001), with [010] along [100], in 151.6 Å² and 172 atoms; the film is strained by −0.6% and −0.6% in the plane and +0.4% along its normal", "values": {"electron_barrier_eV": 1.28, "hole_barrier_eV": 3.05, "work_of_separation_J_per_m2": 0.22, "shortest_distance_across_A": 3.85, "interface_dipole_eV": 0.36}, "standard_errors": {}, "definitions": {"electron_barrier_eV": "The substrate's conduction edge less the Fermi level.", "hole_barrier_eV": "The Fermi level less the substrate's valence edge.", "work_of_separation_J_per_m2": "The energy to part the interface into two relaxed slabs, with the film still strained.", "shortest_distance_across_A": "The shortest distance between an atom of the substrate and one of the film.", "interface_dipole_eV": "How far joining raises the film's levels against the substrate's, from where a common vacuum level puts them."}, "search": ["the learned potential PET-MAD, with D3's dispersion, relaxed 32 placings, and has a work of separation of 0.30 J/m² for this one", "PrOI ends, before relaxing and in one cell of its face, in I, Pr at 1.9 Å", "YSb ends, before relaxing and in one cell of its face, in YSb, YSb at 3.1 Å", "the potential has no spin, and was given La in place of Pr"], "other_endings": [], "bonding": "shortest distance across 3.85 Å (Sb–I, the film's atom first); contacts within 1.17 times their covalent radii and 0.7 Å of both atoms' shortest: none", "structure": {"cell_A": [[12.314, 0.0, 0.0], [0.0, 12.314, 0.0], [0.0, 0.0, 43.2]], "symbols": "I Pr O O Pr I I Pr O O Pr I I Pr O O Pr I I Pr O O Pr I I Pr O O Pr I I Pr O O Pr I I Pr O O Pr I I Pr O O Pr I I Pr O O Pr I I Pr O O Pr I I Pr O O Pr I I Pr O O Pr I I Pr O O Pr I I Pr O O Pr I I Pr O O Pr I I Pr O O Pr I I Pr O O Pr I I Pr O O Pr I Y Sb Y Sb Y Sb Y Sb Y Sb Y Sb Y Sb Y Sb Y Sb Y Sb Y Sb Y Sb Y Sb Y Sb Y Sb Y Sb Y Sb Y Sb Y Sb Y Sb Y Sb Y Sb Y Sb Y Sb Y Sb Y Sb Y Sb Y Sb Y Sb Y Sb Y Sb Y Sb", "substrate_atoms": 108, "positions_from_the_learned_potential_A": [[2.05, 12.31, 7.34], [0.0, 2.05, 9.27], [0.0, 12.31, 10.48], [2.06, 2.05, 10.48], [2.05, 0.0, 11.7], [0.0, 2.05, 13.58], [2.05, 0.0, 16.7], [0.0, 2.05, 18.58], [12.31, 0.0, 19.79], [2.05, 2.06, 19.79], [2.05, 0.0, 20.98], [0.03, 2.02, 22.89], [2.05, 4.1, 7.34], [0.0, 6.15, 9.27], [0.0, 4.1, 10.48], [2.06, 6.15, 10.48], [2.05, 4.1, 11.7], [0.0, 6.16, 13.58], [2.05, 4.1, 16.7], [0.0, 6.16, 18.58], [0.01, 4.11, 19.82], [2.06, 6.16, 19.85], [2.05, 4.1, 21.0], [12.22, 6.16, 23.08], [2.05, 8.21, 7.34], [0.0, 10.26, 9.27], [0.0, 8.21, 10.48], [2.06, 10.26, 10.48], [2.05, 8.21, 11.7], [0.0, 10.26, 13.58], [2.05, 8.21, 16.7], [0.0, 10.26, 18.58], [0.01, 8.2, 19.82], [2.05, 10.25, 19.79], [2.05, 8.22, 21.0], [0.03, 10.29, 22.89], [6.16, 12.31, 7.34], [4.11, 2.05, 9.27], [4.11, 12.31, 10.48], [6.16, 2.05, 10.48], [6.16, 0.0, 11.7], [4.1, 2.05, 13.58], [6.16, 0.0, 16.7], [4.1, 2.05, 18.58], [4.11, 0.0, 19.79], [6.17, 2.05, 19.82], [6.15, 0.0, 21.0], [4.08, 2.02, 22.89], [6.16, 4.1, 7.34], [4.11, 6.15, 9.27], [4.11, 4.1, 10.48], [6.16, 6.15, 10.48], [6.16, 4.1, 11.7], [4.1, 6.16, 13.58], [6.16, 4.1, 16.7], [4.1, 6.16, 18.58], [4.1, 4.11, 19.82], [6.15, 6.16, 19.79], [6.16, 4.11, 20.99], [4.21, 6.16, 23.09], [6.16, 8.21, 7.34], [4.11, 10.26, 9.27], [4.11, 8.21, 10.48], [6.16, 10.26, 10.48], [6.16, 8.21, 11.7], [4.1, 10.26, 13.58], [6.16, 8.21, 16.7], [4.1, 10.26, 18.58], [4.1, 8.2, 19.82], [6.17, 10.27, 19.82], [6.16, 8.21, 20.99], [4.08, 10.29, 22.89], [10.26, 12.31, 7.34], [8.21, 2.05, 9.27], [8.21, 12.31, 10.48], [10.26, 2.05, 10.48], [10.26, 0.0, 11.7], [8.21, 2.05, 13.58], [10.26, 0.0, 16.7], [8.21, 2.05, 18.58], [8.21, 12.31, 19.85], [10.26, 2.05, 19.82], [10.27, 0.0, 21.0], [8.21, 2.16, 23.08], [10.26, 4.1, 7.34], [8.21, 6.15, 9.27], [8.21, 4.1, 10.48], [10.26, 6.15, 10.48], [10.26, 4.1, 11.7], [8.21, 6.16, 13.58], [10.26, 4.1, 16.7], [8.21, 6.16, 18.58], [8.21, 4.09, 19.79], [10.28, 6.16, 19.79], [10.26, 4.11, 20.99], [8.21, 6.16, 22.77], [10.26, 8.21, 7.34], [8.21, 10.26, 9.27], [8.21, 8.21, 10.48], [10.26, 10.26, 10.48], [10.26, 8.21, 11.7], [8.21, 10.26, 13.58], [10.26, 8.21, 16.7], [8.21, 10.26, 18.58], [8.21, 8.22, 19.79], [10.26, 10.27, 19.82], [10.26, 8.21, 20.99], [8.21, 10.16, 23.09], [5.12, 9.23, 35.61], [5.13, 0.0, 35.86], [5.13, 12.31, 32.7], [5.13, 9.24, 32.61], [5.14, 9.23, 29.53], [5.13, 0.01, 29.62], [5.13, 0.01, 26.6], [5.14, 9.24, 26.44], [11.28, 9.23, 35.61], [11.28, 0.0, 35.86], [11.28, 12.31, 32.7], [11.28, 9.24, 32.61], [11.28, 9.23, 29.53], [11.29, 0.01, 29.62], [11.29, 0.01, 26.6], [11.28, 9.24, 26.44], [2.04, 6.16, 35.61], [2.05, 9.24, 35.86], [2.05, 9.23, 32.7], [2.05, 6.16, 32.61], [2.05, 6.16, 29.53], [2.05, 9.25, 29.62], [2.05, 9.24, 26.6], [2.05, 6.17, 26.45], [5.12, 3.08, 35.61], [5.13, 6.16, 35.86], [5.13, 6.16, 32.7], [5.13, 3.08, 32.61], [5.14, 3.1, 29.52], [5.13, 6.17, 29.59], [5.12, 6.17, 26.5], [5.14, 3.1, 26.44], [8.2, 6.16, 35.61], [8.2, 9.24, 35.86], [8.2, 9.23, 32.7], [8.2, 6.16, 32.61], [8.21, 6.16, 29.54], [8.21, 9.25, 29.59], [8.21, 9.25, 26.5], [8.21, 6.17, 26.47], [11.28, 3.08, 35.61], [11.28, 6.16, 35.86], [11.28, 6.16, 32.7], [11.28, 3.08, 32.61], [11.28, 3.1, 29.52], [11.29, 6.17, 29.59], [11.29, 6.17, 26.5], [11.28, 3.1, 26.43], [2.04, 12.31, 35.61], [2.05, 3.08, 35.86], [2.05, 3.08, 32.7], [2.05, 0.0, 32.61], [2.05, 0.01, 29.49], [2.05, 3.09, 29.62], [2.05, 3.09, 26.6], [2.05, 0.01, 26.35], [8.2, 12.31, 35.61], [8.2, 3.08, 35.86], [8.2, 3.08, 32.7], [8.2, 0.0, 32.61], [8.21, 0.01, 29.53], [8.21, 3.09, 29.59], [8.21, 3.08, 26.5], [8.21, 0.01, 26.45]], "relaxed_positions_A": [[2.05, 12.31, 7.34], [0.0, 2.05, 9.27], [0.0, 12.31, 10.48], [2.06, 2.05, 10.48], [2.05, 0.0, 11.7], [0.0, 2.05, 13.58], [2.05, 0.0, 16.7], [0.0, 2.05, 18.58], [12.31, -0.0, 19.75], [2.05, 2.06, 19.75], [2.05, -0.0, 20.93], [0.02, 2.03, 22.8], [2.05, 4.1, 7.34], [0.0, 6.15, 9.27], [0.0, 4.1, 10.48], [2.06, 6.15, 10.48], [2.05, 4.1, 11.7], [0.0, 6.16, 13.58], [2.05, 4.1, 16.7], [0.0, 6.16, 18.58], [0.0, 4.11, 19.77], [2.05, 6.16, 19.78], [2.05, 4.1, 20.94], [12.26, 6.16, 22.88], [2.05, 8.21, 7.34], [0.0, 10.26, 9.27], [0.0, 8.21, 10.48], [2.06, 10.26, 10.48], [2.05, 8.21, 11.7], [0.0, 10.26, 13.58], [2.05, 8.21, 16.7], [0.0, 10.26, 18.58], [0.0, 8.21, 19.77], [2.05, 10.26, 19.75], [2.05, 8.22, 20.94], [0.02, 10.28, 22.8], [6.16, 12.31, 7.34], [4.11, 2.05, 9.27], [4.11, 12.31, 10.48], [6.16, 2.05, 10.48], [6.16, 0.0, 11.7], [4.1, 2.05, 13.58], [6.16, 0.0, 16.7], [4.1, 2.05, 18.58], [4.11, -0.0, 19.75], [6.16, 2.05, 19.77], [6.15, -0.0, 20.94], [4.09, 2.03, 22.8], [6.16, 4.1, 7.34], [4.11, 6.15, 9.27], [4.11, 4.1, 10.48], [6.16, 6.15, 10.48], [6.16, 4.1, 11.7], [4.1, 6.16, 13.58], [6.16, 4.1, 16.7], [4.1, 6.16, 18.58], [4.1, 4.11, 19.77], [6.15, 6.16, 19.75], [6.16, 4.11, 20.93], [4.15, 6.16, 22.88], [6.16, 8.21, 7.34], [4.11, 10.26, 9.27], [4.11, 8.21, 10.48], [6.16, 10.26, 10.48], [6.16, 8.21, 11.7], [4.1, 10.26, 13.58], [6.16, 8.21, 16.7], [4.1, 10.26, 18.58], [4.1, 8.21, 19.77], [6.16, 10.26, 19.77], [6.16, 8.21, 20.94], [4.09, 10.28, 22.8], [10.26, 12.31, 7.34], [8.21, 2.05, 9.27], [8.21, 12.31, 10.48], [10.26, 2.05, 10.48], [10.26, 0.0, 11.7], [8.21, 2.05, 13.58], [10.26, 0.0, 16.7], [8.21, 2.05, 18.58], [8.21, 12.31, 19.78], [10.26, 2.05, 19.77], [10.27, -0.0, 20.94], [8.21, 2.1, 22.88], [10.26, 4.1, 7.34], [8.21, 6.15, 9.27], [8.21, 4.1, 10.48], [10.26, 6.15, 10.48], [10.26, 4.1, 11.7], [8.21, 6.16, 13.58], [10.26, 4.1, 16.7], [8.21, 6.16, 18.58], [8.21, 4.1, 19.75], [10.27, 6.16, 19.75], [10.26, 4.11, 20.93], [8.21, 6.16, 22.73], [10.26, 8.21, 7.34], [8.21, 10.26, 9.27], [8.21, 8.21, 10.48], [10.26, 10.26, 10.48], [10.26, 8.21, 11.7], [8.21, 10.26, 13.58], [10.26, 8.21, 16.7], [8.21, 10.26, 18.58], [8.21, 8.22, 19.75], [10.26, 10.26, 19.77], [10.26, 8.21, 20.94], [8.21, 10.21, 22.88], [5.13, 9.24, 35.77], [5.13, 0.01, 36.03], [5.13, 12.32, 32.87], [5.13, 9.24, 32.78], [5.14, 9.24, 29.69], [5.13, 0.01, 29.77], [5.13, 0.01, 26.76], [5.14, 9.24, 26.54], [11.29, 9.24, 35.77], [11.29, 0.01, 36.03], [11.29, 12.32, 32.87], [11.29, 9.24, 32.78], [11.28, 9.24, 29.69], [11.29, 0.01, 29.77], [11.29, 0.01, 26.76], [11.28, 9.24, 26.54], [2.05, 6.16, 35.77], [2.05, 9.24, 36.03], [2.05, 9.24, 32.87], [2.05, 6.17, 32.78], [2.05, 6.17, 29.69], [2.05, 9.25, 29.77], [2.05, 9.24, 26.76], [2.05, 6.17, 26.54], [5.13, 3.09, 35.77], [5.13, 6.17, 36.03], [5.13, 6.16, 32.87], [5.13, 3.09, 32.78], [5.14, 3.09, 29.69], [5.13, 6.16, 29.76], [5.13, 6.17, 26.72], [5.14, 3.09, 26.54], [8.21, 6.16, 35.77], [8.21, 9.24, 36.03], [8.21, 9.24, 32.87], [8.21, 6.17, 32.78], [8.21, 6.17, 29.7], [8.21, 9.24, 29.76], [8.21, 9.25, 26.72], [8.21, 6.17, 26.57], [11.29, 3.09, 35.77], [11.29, 6.17, 36.03], [11.29, 6.16, 32.87], [11.29, 3.09, 32.78], [11.28, 3.09, 29.69], [11.29, 6.16, 29.76], [11.29, 6.16, 26.72], [11.28, 3.09, 26.54], [2.05, 12.32, 35.77], [2.05, 3.09, 36.03], [2.05, 3.08, 32.87], [2.05, 0.01, 32.78], [2.05, 0.01, 29.68], [2.05, 3.08, 29.77], [2.05, 3.09, 26.76], [2.05, 0.01, 26.49], [8.21, 12.32, 35.77], [8.21, 3.09, 36.03], [8.21, 3.08, 32.87], [8.21, 0.01, 32.78], [8.21, 0.01, 29.69], [8.21, 3.09, 29.76], [8.21, 3.08, 26.72], [8.21, 0.01, 26.54]], "largest_force_eV_per_A": 0.066}, "notes_on_the_results": {"warnings": ["YSb has few states at its Fermi level, which its faces, strain or doping can therefore move, and it's calculated without spin–orbit coupling."]}, "run_times": ["structure search with the learned potential PET-MAD and D3 (172 atoms): 148 s on 16 vCPUs (AMD EPYC).", "r²SCAN+rVV10 potentials and edges of a bulk crystal in our DFT code (6 atoms): 8 s on 16 vCPUs (Intel Xeon).", "HSE06 band edges of a bulk crystal in our DFT code (6 atoms): 26 s on 16 vCPUs (AMD EPYC).", "r²SCAN+rVV10 relaxation of a slab in our DFT code, 3 runs (64 to 172 atoms): 65 to 1,378 s each on 16 vCPUs (AMD EPYC, Intel Xeon).", "r²SCAN+rVV10 single point of a slab in our DFT code (172 atoms): 507 s on 60 vCPUs (AMD EPYC).", "r²SCAN+rVV10 single point of a slab in our DFT code, 2 runs (64 to 108 atoms): 49 to 348 s each on 16 vCPUs (AMD EPYC)."]}